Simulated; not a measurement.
{"property": "cleavage with guests", "host": "GaN", "host_structure": "wurtzite", "plane": "(1 0 -1 0)", "guest": "Y on Ga sites", "coverage": "1.51 per nm², which is 1 in 4 of the plane's own cells", "series": ["The cleavage of wurtzite GaN on (1 0 -1 0), with guests on Ga sites, 1 in 4 cells", "The cleavage of wurtzite GaN on (1 0 -1 0), with Y on Ga sites"], "definition": "The guests lie in an ordered sheet at the cut. The work of separation is the energy to part the crystal at a cut, per unit area, and so is the sum of the two new faces' energies. The rigid one moves the two sides apart with no atom relaxed, and the traction is its slope with the opening. The relaxed work's change for each guest is the guest's energy on the new face less that in the crystal, which is the segregation energy in Rice and Wang's theory of embrittlement. A negative one weakens the crystal. The number of guests is fixed, as in a fast fracture, and every cell is neutral. The relaxed work takes them from their lowest form in the crystal to their lowest on a face, and the rigid one parts the crystal as it has relaxed around them. The rigid values are those of one cut. The cut one layer further along, or one that leaves the guests on the other half, can be weaker. Other defects of the same atoms in the crystal, such as an interstitial guest beside a vacancy, weren't searched, and may be lower. The z axis is the plane's normal, so a slab's upper face is (1 0 -1 0).", "method": "r²SCAN in VASP 6.6.1 (a patched build), on 64 sites that are 11.0 Å thick, in a cell of 8.22 × 8.22 Å at 78°, with about 12.5 Å of vacuum once they're apart. The learned potential PET-MAD ranked the plane's cuts, of which r²SCAN's lowest was taken, and searched the clean faces for a reconstruction in this cell. It then relaxed the guest from the faces' outermost Ga sites, and from each sort of Ga site in the crystal, in 58 relaxations. r²SCAN relaxed the lowest forms, and every value and structure here is DFT's. In the crystal the plane's lattice and the cell's lean were held, and its height relaxed on the coarser mesh, so the traction at no opening isn't quite zero. Moments were tried with the guest in the crystal and on a face. Proposed forms in which a layer peels off were left out, since in a metastable crystal they begin another phase. So were clean faces on which the search's heat or hard shakes had put an atom on another element's site, or sunk one metal below another, which takes diffusion. The slab's middle, with 16 of its atoms, was held as in the crystal. The rest was relaxed on 8 k-points, and the energy is on 15 k-points, with Gaussian smearing of 0.1 eV and, where its faces differ, a dipole correction. A relaxation had that only if the slab has a gap and its two vacuum levels differ by over 1 eV. The closed cell has the same points in the plane, and its cut was opened by lengthening its third vector, with fewer points along that as it opens. All values are from plane waves to 600 eV and the PAW datasets Ga_h, N_GW_new and Y_sv. Stresses were corrected for the basis's Pulay stress. Moments, parallel on each face, were tried on the atoms that lose bonds, in the rigid cut and in any low slab with a gap under 0.6 eV. A magnetic state is given if it's over 4 meV lower, so where moments are just setting in, a traction can be too high by a few per cent of the peak. PBEsol and r²SCAN+rVV10 repeated the key energies, and the traction at r²SCAN's peak, as single points on its structures, strained to their own lattices, but for r²SCAN+rVV10, which is on r²SCAN's. HSE06 repeated the relaxed work on the unstrained structures and 4 k-points, with r²SCAN's change to the finer mesh added. The other functionals had the starting moments of r²SCAN's magnetic states, and tried no others. Bader's charges are from critic2. Neighbours are listed out to 2.38 Å, or to 1.22 times the nearest one's distance if that is more, and gaps are those on the k-mesh. There is no spin–orbit coupling, zero-point motion or temperature.", "known_errors": "Values of this sort haven't been checked against measurements. In a few tests, a finer k-mesh, a thicker slab or single points in a second code, our DFT code, moved a guest's change in the relaxed work by about 0.01 eV, or under 1% of its cell's work. A harder search of 9 random cases moved none by over 0.01 eV. Those forms are included, but a face, or a guest on a site, may have a lower one too. The changes in the rigid work and the traction depend far more on the guest's form, and on how it lies to the cut: with N in AlN, two equally low forms give the first as 0.0 and −1.0 eV. ", "change_in_the_relaxed_work_eV_per_guest": {"r2SCAN": -1.45, "PBEsol": -1.3, "r2SCAN+rVV10": -1.48, "HSE06": -1.35}, "agreement_on_that_change": "The methods agree on the sign. They span 0.18 eV, or 13% of their mean size.", "change_in_the_relaxed_work_percent": {"r2SCAN": -9.5, "PBEsol": -8.9, "r2SCAN+rVV10": -8.7, "HSE06": -9.1}, "change_in_the_rigid_work_eV_per_guest": {"r2SCAN": -0.96, "PBEsol": -0.84, "r2SCAN+rVV10": -0.98}, "change_in_the_peak_traction_percent": {"r2SCAN": -6.7, "PBEsol": -5.7, "r2SCAN+rVV10": -6.5}, "agreement_on_the_traction's_change": "The methods agree on the sign. They span 1 percentage points, or 16% of their mean size.", "relaxed_work_of_separation_J_per_m2": {"with_guests": {"r2SCAN": 3.36, "PBEsol": 3.23, "r2SCAN+rVV10": 3.77, "HSE06": 3.26}, "clean": {"r2SCAN": 3.71, "PBEsol": 3.55, "r2SCAN+rVV10": 4.13, "HSE06": 3.58}}, "peak_traction_GPa": {"with_guests": {"r2SCAN": 34.9, "PBEsol": 34.0, "r2SCAN+rVV10": 36.1}, "clean": {"r2SCAN": 37.4, "PBEsol": 36.0, "r2SCAN+rVV10": 38.6}}, "cut": {"bonds_broken_in_the_cell": "8 Ga–N of 1.95 Å", "outermost_atoms": "4 Ga + 4 N on both faces", "gap_between_its_atomic_planes_ang": 1.84}, "perfect_crystal_r2SCAN": {"space_group": "P6_3mc (186)", "conventional_cell_to_which_the_indices_refer": {"a_ang": 3.187, "c_ang": 5.192, "gamma": 120.0}, "gap_eV": 2.31, "atoms": [{"element": "Ga", "neighbours_ang": "4 N at 1.950", "bader_charge_e": 1.63}, {"element": "N", "neighbours_ang": "4 Ga at 1.950", "bader_charge_e": -1.63}]}, "guest_in_the_crystal_r2SCAN": {"distance_from_the_cut's_middle_ang": 0.93, "neighbours_ang": "3 N at 2.183, 1 N at 2.205", "bader_charge_e": 2.0, "expansion_along_the_normal_ang": 0.11, "gap_eV": 2.34, "starts_on_the_coarser_mesh": [{"start": "one of the search's", "ended": "as the one given"}, {"start": "a shake of the best", "energy_eV": 0.0}], "structure": {"cell_ang": [[6.375, -5.192, 0.0], [6.375, 5.192, 0.0], [0.0, 0.0, 11.151]], "atoms_ang": ["Ga 0.000 -0.053 0.945", "N 0.000 -2.008 0.931", "Ga 1.604 -2.594 1.865", "N 1.617 -4.539 1.884", "Ga 1.591 0.002 3.723", "N 1.587 -1.952 3.703", "Ga 3.166 -2.596 4.641", "N 3.191 -4.549 4.647", "Ga 3.183 0.001 6.489", "N 3.155 -1.951 6.462", "Ga 4.733 -2.589 7.387", "N 4.778 -4.556 7.442", "Ga 4.730 0.040 9.255", "N 4.586 -1.878 9.163", "N 6.375 -4.725 10.233", "Ga 3.184 0.005 0.935", "N 3.197 -1.957 0.922", "Ga 4.766 -2.592 1.929", "N 4.787 -4.558 1.870", "Ga 4.775 -0.001 3.729", "N 4.763 -1.956 3.761", "Ga 6.375 -2.592 4.663", "N 6.375 -4.549 4.656", "Ga 6.375 0.000 6.499", "N 6.375 -1.961 6.513", "Ga 8.017 -2.589 7.387", "N 7.972 -4.556 7.442", "Ga 8.020 0.040 9.255", "N 8.164 -1.878 9.163", "Ga 9.603 -2.591 10.210", "N 9.536 -4.544 10.237", "Ga 6.375 0.040 1.002", "N 6.375 -1.881 1.173", "Ga 7.983 -2.592 1.929", "N 7.962 -4.558 1.870", "Ga 7.974 -0.001 3.729", "N 7.987 -1.956 3.761", "Ga 9.584 -2.596 4.641", "N 9.558 -4.549 4.647", "Ga 9.566 0.001 6.489", "N 9.595 -1.951 6.462", "Ga 11.164 -2.592 7.411", "N 11.153 -4.539 7.409", "Ga 11.154 -0.055 9.284", "N 11.186 -2.007 9.272", "Ga 12.750 -2.631 10.223", "N 12.750 -4.633 10.233", "Ga 9.565 0.005 0.935", "N 9.552 -1.957 0.922", "Ga 11.145 -2.594 1.865", "N 11.133 -4.539 1.884", "Ga 11.159 0.002 3.723", "N 11.163 -1.952 3.703", "Ga 12.750 -2.594 4.635", "N 12.750 -4.554 4.648", "Ga 12.750 0.007 6.506", "N 12.750 -1.948 6.482", "Ga 14.335 -2.592 7.411", "N 14.346 -4.539 7.409", "Ga 14.345 -0.055 9.284", "N 14.313 -2.007 9.272", "Ga 15.896 -2.591 10.210", "N 15.963 -4.544 10.237", "Y 6.375 -2.520 10.234"]}}, "guest_on_a_face_r2SCAN": {"face": "upper", "height_over_the_host's_outermost_atom_ang": 0.41, "neighbours_ang": "1 N at 2.095, 2 N at 2.209", "bader_charge_e": 2.0, "slab_gap_eV": 1.93, "ionisation_energy_of_the_highest_filled_level_which_may_be_a_surface_state_eV": {"upper_face": 4.49, "lower_face": 5.84}, "starts_on_the_coarser_mesh": [{"start": "one of the search's", "ended": "as the one given"}, {"start": "a shake of the best", "energy_eV": 0.0}], "structure": {"cell_ang": [[6.375, -5.192, 0.0], [6.375, 5.192, 0.0], [0.0, 0.0, 21.7]], "atoms_ang": ["Ga 0.000 -0.169 6.524", "N 0.000 -1.965 6.281", "Ga 1.593 -2.587 7.079", "N 1.594 -4.538 7.153", "Ga 1.594 -0.028 9.057", "N 1.593 -1.972 9.020", "Ga 3.187 -2.597 9.930", "N 3.187 -4.552 9.930", "Ga 3.187 -0.001 11.771", "N 3.187 -1.956 11.771", "Ga 4.797 -2.628 12.675", "N 4.783 -4.576 12.692", "Ga 4.731 -0.008 14.567", "N 4.714 -1.939 14.521", "N 6.375 -4.499 15.478", "Ga 3.187 -0.169 6.524", "N 3.187 -1.965 6.282", "Ga 4.781 -2.587 7.080", "N 4.781 -4.538 7.153", "Ga 4.781 -0.028 9.056", "N 4.781 -1.972 9.020", "Ga 6.375 -2.597 9.930", "N 6.375 -4.552 9.930", "Ga 6.375 -0.001 11.771", "N 6.375 -1.956 11.771", "Ga 7.952 -2.628 12.675", "N 7.966 -4.576 12.692", "Ga 8.019 -0.008 14.567", "N 8.036 -1.939 14.521", "Ga 9.604 -2.770 15.125", "N 9.549 -4.562 15.438", "Ga 6.375 -0.169 6.524", "N 6.375 -1.965 6.282", "Ga 7.968 -2.587 7.080", "N 7.968 -4.538 7.153", "Ga 7.969 -0.028 9.056", "N 7.968 -1.972 9.020", "Ga 9.562 -2.597 9.930", "N 9.562 -4.552 9.930", "Ga 9.562 -0.001 11.771", "N 9.562 -1.956 11.771", "Ga 11.158 -2.602 12.637", "N 11.157 -4.551 12.674", "Ga 11.207 0.033 14.639", "N 11.205 -1.956 14.553", "Ga 12.750 -2.857 15.183", "N 12.750 -4.684 15.445", "Ga 9.562 -0.169 6.524", "N 9.562 -1.965 6.282", "Ga 11.156 -2.587 7.079", "N 11.156 -4.538 7.153", "Ga 11.156 -0.028 9.057", "N 11.157 -1.972 9.020", "Ga 12.750 -2.597 9.930", "N 12.750 -4.552 9.930", "Ga 12.750 -0.001 11.771", "N 12.750 -1.956 11.771", "Ga 14.342 -2.602 12.637", "N 14.342 -4.551 12.674", "Ga 14.292 0.033 14.639", "N 14.294 -1.956 14.553", "Ga 15.895 -2.770 15.125", "N 15.950 -4.562 15.438", "Y 6.375 -2.444 15.887"]}}, "clean_slab_r2SCAN": {"slab_gap_eV": 1.92, "ionisation_energy_of_the_highest_filled_level_which_may_be_a_surface_state_eV": 5.81, "largest_move_from_the_crystal's_sites_ang": 0.32}, "rigid_opening_with_guests_r2SCAN": {"columns": ["opening_ang", "energy_J_per_m2", "traction_GPa", "gap_eV"], "rows": ["0 | 0.0 | 0.21 | 2.34", "0.25 | 0.467 | 30.1 | 2.14", "0.45 | 1.132 | 34.9 | 1.94", "0.65 | 1.816 | 32.9 | 1.72", "0.9 | 2.564 | 26.8 | 1.46", "1.4 | 3.567 | 14.4 | 1.04", "2.2 | 4.237 | 4.46 | 0.72", "apart | 4.547 | – | 0.7"]}, "rigid_opening_clean_r2SCAN": {"columns": ["opening_ang", "energy_J_per_m2", "traction_GPa", "gap_eV"], "rows": ["0 | 0.0 | 0.19 | 2.31", "0.25 | 0.491 | 32.5 | 2.12", "0.45 | 1.204 | 37.4 | 1.92", "0.65 | 1.931 | 35.0 | 1.71", "0.9 | 2.73 | 28.5 | 1.45", "1.4 | 3.792 | 15.0 | 1.02", "2.2 | 4.479 | 4.8 | 0.72", "apart | 4.778 | – | 0.74"]}, "run_times": ["r²SCAN relaxation of the crystal, in VASP (4 atoms): 266 s on 16 vCPUs (AMD EPYC).", "a search of cuts and their faces on the learned potential PET-MAD (16 atoms): 116 s on 16 vCPUs (AMD EPYC).", "r²SCAN relaxation of a slab, in VASP (16 atoms): 957 s on 16 vCPUs (AMD EPYC).", "r²SCAN relaxation of a slab, from a shake, in VASP (16 atoms): 682 s on 16 vCPUs (AMD EPYC).", "a search of faces in a wider cell on the learned potential PET-MAD (64 atoms): 796 s on 16 vCPUs (AMD EPYC).", "r²SCAN relaxation of a slab, in VASP, 3 runs (64 atoms): 1,325 to 2,873 s each on 32 vCPUs (AMD EPYC).", "r²SCAN relaxation of a slab, from a shake, in VASP, 2 runs (64 atoms): 4,544 to 5,684 s each on 32 vCPUs (AMD EPYC).", "a search of a guest's sites on the learned potential PET-MAD (64 atoms): 278 s on 16 vCPUs (Intel Xeon).", "r²SCAN single point of the closed cell, in VASP, 5 runs (64 atoms): 371 to 1,516 s each on 32 vCPUs (AMD EPYC, Intel Xeon).", "r²SCAN single point of a slab, in VASP, 7 runs (64 atoms): 1,195 to 9,123 s each on 32 vCPUs (AMD EPYC, Intel Xeon).", "r²SCAN single point of a partly opened cut, in VASP, 12 runs (64 atoms): 931 to 3,247 s each on 32 vCPUs (AMD EPYC, Intel Xeon).", "PBEsol relaxation of the crystal, in VASP (4 atoms): 34 s on 16 vCPUs (AMD EPYC).", "PBEsol single point of the closed cell, in VASP, 2 runs (64 atoms): 574 to 658 s each on 32 vCPUs (AMD EPYC).", "PBEsol single point of a slab, in VASP, 4 runs (64 atoms): 1,044 to 1,414 s each on 32 vCPUs (AMD EPYC).", "PBEsol single point of a partly opened cut, in VASP, 2 runs (64 atoms): 614 to 837 s each on 32 vCPUs (AMD EPYC).", "r²SCAN+rVV10 single point of the closed cell, in VASP, 2 runs (64 atoms): 1,183 to 1,653 s each on 32 vCPUs (AMD EPYC, Intel Xeon).", "r²SCAN+rVV10 single point of a slab, in VASP, 4 runs (64 atoms): 1,398 to 5,301 s each on 32 vCPUs (AMD EPYC).", "r²SCAN+rVV10 single point of a partly opened cut, in VASP, 2 runs (64 atoms): 1,674 to 2,899 s each on 32 vCPUs (Intel Xeon).", "HSE06 single point of the closed cell, in VASP, 2 runs (64 atoms): 3,722 to 4,902 s each on 32 vCPUs (AMD EPYC).", "HSE06 single point of a slab, in VASP, 2 runs (64 atoms): 9,575 to 10,898 s each on 32 vCPUs (AMD EPYC).", "r²SCAN trial of moments, in VASP, 2 runs (64 atoms): 1,748 to 2,226 s each on 32 vCPUs (AMD EPYC).", "r²SCAN relaxation of the crystal with its guest, in VASP (64 atoms): 2,570 s on 32 vCPUs (AMD EPYC).", "r²SCAN relaxation of the crystal with its guest, from a shake, in VASP (64 atoms): 3,768 s on 32 vCPUs (AMD EPYC)."]}